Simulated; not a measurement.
{"material": "Cmcm ScSi(111) on P-1 In₄Sn₃O₁₂(01-1)", "family": "metals on semiconductors and insulators", "design": {"substrate": "In4Sn3O12", "film": "ScSi", "fit": 1}, "method": "One abrupt interface between two stoichiometric slabs in vacuum, at 0 K, with the film strained to the substrate. Indices are on the axes of each space group's standard setting. Each crystal was relaxed beforehand in r²SCAN+rVV10 in VASP. The learned potential PET-MAD ranked its faces and endings, and with D3 chose the arrangement, and but for magnetic metals and some other magnets set the film's thinning and inner displacements and each slab's far face, which DFT holds as they are. r²SCAN+rVV10 in our DFT code (PAW, 480 eV, dipole correction) relaxed up to 6 Å on each side of the interface, and the same atoms of each slab alone, for up to three pairs of endings. The values are those of the pair with the highest work of separation less the cost of its two cuts, which is the potential's less what the bare slabs gain in DFT. Band edges are those of the unstrained bulk crystals in HSE06, plus any spin–orbit shift from r²SCAN in VASP, lined up by the atoms' potentials in each slab's middle, and followed to the interface along any field there.", "check_against_measurements": {"summary": "The barriers were compared with published measurements on 249 pairs, whatever face was measured and with a pair's two barriers related by its measured gap, and were 0.45 eV off for electrons and 0.53 for holes (root mean square), with the largest misses on wide gaps. Their differences between two substrates under one metal beat predicting none, though for electrons only narrowly without the gaps of over 5 eV, but those between two metals on one substrate didn't: they were 0.44 eV off against 0.38, though 70% of those measured at 0.2 eV or more had the right sign. The works were compared with those of 62 pairs, mostly from liquid drops on ceramics or glass and then raised by 28% (the median by which the solid metals' calculated surface energies exceed their liquids' measured surface tensions), and were 0.76 J/m² too high on average, most of all on nitrides, SiC and diamond, and their differences were worse than predicting none (1.04 against 0.54 J/m²). The dipole is unchecked. Where two metals' barriers were calculated to differ by 0.65 eV or more, the measured difference was typically a third of that, so a ranking of metals is the calculation's, and may not hold in real contacts. The 25 electron barriers that were calculated at 0.6 eV or less, with 1.5 eV or more for holes, were 0.5 eV too low on average. About a fifth of the library was added after this comparison: most of its magnets, ordered alloys and semimetals, every crystal of over 24 atoms, and those with Pr, Nd or a noble gas. Eleven electron barriers with those metals, seven of them Cr's, were then 0.77 eV off, or 0.43 without Cr on BN, which was 2.2 eV too low. Three more were stopped unfinished.", "properties": {"electron barrier": {"bar": "missed, with an error in a change of substrate of 0.63 eV, against a bar of 0.40 and 1.31 for predicting no change", "least_change_taken_as_resolved": "0.65 eV"}, "hole barrier": {"bar": "missed, with an error in a change of substrate of 0.80 eV, against a bar of 0.40 and 1.71 for predicting no change", "least_change_taken_as_resolved": "0.8 eV"}}, "failed": {"a barrier's change between two metals on one substrate": "an error of 0.44 eV, against a bar of 0.40 and 0.38 for predicting no change", "work of separation": "an error in a change of 1.04 J/m², against a bar of 0.45 and 0.54 for predicting no change"}}, "known_limit": "Against measurements of liquid metals on crystals with a gap, this method's works of separation did worse than predicting no change. They are those of ideal, clean faces, and can be many times the measured ones, above all on diamond, SiC and nitrides.", "warnings": ["Only those faces of In₄Sn₃O₁₂ that have small cells were tried, so it may have one of lower energy.", "In₄Sn₃O₁₂ is an ordered cell, which stands for a crystal whose mixed atoms are usually disordered.", "Nothing tests how far the two crystals would react in time, or whether this interface could be grown. Other faces, endings or oxygen contents can give very different values."], "caution": "Some of these results are doubtful; see the notes after them.", "substrate": {"formula": "In4Sn3O12", "space_group": "P-1", "lattice_lengths_A": [6.178, 6.266, 12.492], "face": "(01-1)", "cells_in_the_ending": 1, "outer_planes_before_relaxing": "O₂, O₃ at 0.4 Å, In₃O at 0.9 Å, InSn₃ at 1.2 Å", "on_the_relaxed_bare_face": "each element's outermost atom lies at a depth of 0.0 Å for O, 0.7 Å for In and 1.0 Å for Sn", "hse06_gap_eV": 2.78, "r2scan_rvv10_gap_without_spin_orbit_coupling_eV": 1.78, "spin_orbit_coupling_included": true, "bare_ionisation_energy_eV": 8.14, "bare_electron_affinity_eV": 5.36}, "film": {"formula": "ScSi", "space_group": "Cmcm", "lattice_lengths_A": [3.986, 9.885, 3.663], "face": "(111)", "cells_in_the_ending": 1, "outer_planes_before_relaxing": "ScSi, ScSi at 0.8 Å, ScSi at 2.7 Å", "on_the_relaxed_bare_face": "each element's outermost atom lies at a depth of 0.0 Å for Si and 0.3 Å for Sc", "note": "The lattice lengths are the unstrained crystal's, and the bare levels the strained film's.", "bare_work_function_eV": 4.16}, "fit": "3 cells of ScSi(111) on 1 of In₄Sn₃O₁₂(01-1), with [11-2] along [100], in 78.2 Å² and 212 atoms; the film is strained by −1.5% and −4.7% in the plane and +0.9% along its normal", "values": {"electron_barrier_eV": -0.78, "hole_barrier_eV": 3.56, "work_of_separation_J_per_m2": 2.12, "shortest_distance_across_A": 1.75, "interface_dipole_eV": -0.42}, "standard_errors": {"electron_barrier_eV": 0.78, "hole_barrier_eV": 0.78, "interface_dipole_eV": 0.78}, "definitions": {"electron_barrier_eV": "The substrate's conduction edge less the Fermi level.", "hole_barrier_eV": "The Fermi level less the substrate's valence edge.", "work_of_separation_J_per_m2": "The energy to part the interface into two relaxed slabs, with the film still strained.", "shortest_distance_across_A": "The shortest distance between an atom of the substrate and one of the film.", "interface_dipole_eV": "How far joining raises the film's levels against the substrate's, from where a common vacuum level puts them.", "standard_errors": "Rough allowances for tied endings, a field in a slab, charge in r²SCAN's bands or a semimetal's gap on the k-mesh. They aren't statistical, and leave out the method's own error."}, "search": ["the learned potential PET-MAD, with D3's dispersion, relaxed 64 placings of 2 pairs of endings, and has a work of separation of 2.26 J/m² for this one", "In₄Sn₃O₁₂ ends, before relaxing and in one cell of its face, in O₂, O₃ at 0.4 Å, In₃O at 0.9 Å, InSn₃ at 1.2 Å", "ScSi ends, before relaxing and in one cell of its face, in ScSi, ScSi at 0.8 Å, ScSi at 2.7 Å"], "other_endings": ["in the same DFT with In₄Sn₃O₁₂ ending in O₄, O₂ at 0.6 Å, InSn₃ at 0.9 Å, In₃O at 1.2 Å, which ranks 0.14 J/m² behind: electron barrier −0.53 eV, hole barrier 3.31 eV, dipole −0.76 eV and work of separation 1.96 J/m², with a bare ionisation energy of 8.22 eV for In₄Sn₃O₁₂ and Si–O nearest across (its joined cell's furthest atom, of O, moved 0.92 Å; less sure, for charge in r²SCAN's own bands and a negative barrier)"], "bonding": "shortest distance across 1.75 Å (Si–O, the film's atom first); contacts within 1.17 times their covalent radii and 0.7 Å of both atoms' shortest: Si–O 2.6 per nm² at 1.75–1.78 Å, Sc–O 7.7 per nm² at 2.02–2.19 Å, Si–Sn 1.3 per nm² at 2.68 Å, Sc–Sn 1.3 per nm² at 3.02 Å", "structure": {"cell_A": [[6.178, 0.0, 0.0], [-3.084, 12.652, 0.0], [0.0, 0.0, 50.4]], "symbols": "O O O O O O In In In Sn Sn Sn In O O O O O O O O O O O O In Sn Sn Sn In In In O O O O O O O O O O O O In In In Sn Sn Sn In O O O O O O O O O O O O In Sn Sn Sn In In In O O O O O O O O O O O O In In In Sn Sn Sn In O O O O O O O O O O O O In Sn Sn Sn In In In O O O O O O O O O O O O In In In Sn Sn Sn In O O O O O O O O O O O O In Sn Sn Sn In In In O O O O O O Si Sc Sc Si Si Sc Sc Si Si Sc Sc Si Si Sc Sc Si Si Sc Sc Si Si Sc Sc Si Si Sc Sc Si Si Sc Sc Si Si Sc Sc Si Si Sc Sc Si Si Sc Sc Si Si Sc Sc Si Si Sc Sc Si Si Sc Sc Si Si Sc Sc Si", "substrate_atoms": 152, "positions_from_the_learned_potential_A": [[4.72, 4.4, 7.39], [1.53, 2.59, 7.37], [1.52, 6.14, 7.65], [4.94, 0.69, 7.6], [1.77, 10.11, 7.72], [-1.67, 11.74, 7.83], [3.75, 2.61, 8.07], [0.52, 11.78, 8.19], [3.57, 5.91, 8.37], [3.65, 9.95, 8.41], [0.87, 7.89, 8.51], [0.65, 1.05, 8.37], [0.52, 4.36, 8.33], [2.97, 8.02, 8.66], [-0.57, 9.37, 8.65], [-0.71, 6.54, 9.08], [2.71, 1.04, 9.13], [2.76, 4.13, 9.27], [-0.47, 2.64, 9.28], [0.65, 11.52, 10.27], [3.53, 10.11, 10.42], [0.54, 0.42, 10.42], [0.87, 7.94, 10.57], [0.67, 4.87, 10.71], [3.45, 6.26, 10.92], [-0.37, 9.85, 11.07], [2.54, 0.56, 11.13], [-0.62, 6.37, 11.16], [2.6, 4.37, 11.27], [2.77, 8.27, 11.38], [-0.29, 2.52, 11.36], [2.49, 11.69, 11.52], [1.86, 2.45, 11.6], [4.52, 4.04, 11.87], [4.38, 0.95, 11.9], [-1.35, 8.26, 12.0], [-1.13, 11.54, 12.23], [1.5, 9.93, 12.33], [-0.31, 6.17, 13.18], [2.28, 4.56, 13.28], [2.5, 7.82, 13.51], [-0.16, 2.48, 13.59], [2.75, 12.05, 13.63], [2.31, 0.96, 13.92], [4.83, 4.43, 13.99], [4.49, 0.95, 14.1], [-1.59, 7.83, 14.15], [-1.52, 11.71, 14.24], [1.75, 9.7, 14.33], [1.67, 2.87, 14.35], [1.53, 6.24, 14.46], [-2.34, 9.83, 14.55], [0.42, 11.22, 14.78], [0.3, 8.26, 14.96], [3.68, 2.97, 15.02], [3.89, 5.99, 15.13], [0.52, 4.49, 15.23], [4.71, 0.8, 16.18], [-1.75, 11.94, 16.27], [1.55, 2.31, 16.39], [1.85, 9.67, 16.45], [1.73, 6.72, 16.62], [-1.7, 8.11, 16.85], [0.61, 11.7, 16.95], [3.56, 2.41, 17.05], [0.39, 8.24, 17.08], [3.66, 6.23, 17.16], [-2.44, 10.11, 17.25], [0.74, 4.33, 17.31], [0.39, 0.86, 17.41], [2.91, 4.32, 17.49], [-0.6, 5.89, 17.77], [5.39, 2.8, 17.82], [-0.36, 10.12, 17.9], [2.94, 0.73, 18.13], [2.45, 11.76, 18.22], [0.7, 8.02, 19.08], [3.29, 6.4, 19.18], [3.52, 9.66, 19.41], [0.85, 4.32, 19.49], [0.67, 1.24, 19.54], [3.33, 2.81, 19.82], [-0.33, 6.27, 19.89], [-0.68, 2.8, 20.0], [-0.58, 9.67, 20.06], [2.58, 0.9, 20.15], [2.76, 11.54, 20.23], [2.68, 4.72, 20.26], [2.54, 8.08, 20.36], [-1.33, 11.67, 20.46], [4.51, 0.41, 20.69], [1.31, 10.11, 20.86], [4.69, 4.82, 20.92], [-1.28, 7.83, 21.03], [1.53, 6.33, 21.13], [-0.46, 2.64, 22.08], [2.35, 1.13, 22.18], [2.56, 4.15, 22.29], [2.86, 11.52, 22.35], [2.74, 8.56, 22.52], [-0.69, 9.95, 22.76], [4.71, 0.89, 22.85], [4.57, 4.25, 22.96], [1.4, 10.08, 22.98], [-1.5, 8.07, 23.06], [-1.43, 11.95, 23.15], [1.75, 6.17, 23.21], [1.4, 2.7, 23.32], [3.92, 6.16, 23.39], [0.41, 7.73, 23.67], [0.22, 4.65, 23.72], [0.65, 11.96, 23.8], [3.96, 2.57, 24.03], [0.37, 0.95, 24.13], [1.69, 9.88, 25.04], [-1.79, 8.27, 25.14], [-1.6, 11.5, 25.38], [1.84, 6.11, 25.38], [1.64, 3.01, 25.49], [4.35, 4.65, 25.77], [0.61, 8.15, 25.79], [0.34, 4.63, 25.86], [0.47, 11.48, 25.99], [3.57, 2.75, 25.99], [0.68, 0.76, 26.1], [3.67, 6.56, 26.08], [3.54, 9.92, 26.27], [2.79, 0.86, 26.49], [5.47, 2.26, 26.56], [2.39, 12.01, 26.82], [-0.46, 6.63, 26.83], [-0.22, 9.65, 27.17], [2.49, 8.12, 26.98], [0.58, 4.38, 28.02], [3.36, 3.04, 28.06], [3.54, 6.04, 28.14], [0.75, 0.9, 28.33], [3.52, 10.16, 28.43], [0.47, 11.8, 28.61], [-0.61, 2.78, 28.65], [-0.6, 6.02, 28.76], [2.53, 11.92, 28.95], [-0.48, 10.05, 29.21], [2.78, 1.08, 28.74], [2.71, 8.03, 29.04], [2.47, 4.58, 29.19], [-1.36, 7.68, 29.75], [1.37, 9.24, 30.02], [1.22, 6.43, 29.66], [4.69, 1.32, 29.76], [4.95, 4.59, 30.07], [2.23, 1.75, 30.8], [1.6, 5.25, 43.03], [2.71, 2.75, 42.71], [-0.37, 3.53, 42.12], [3.75, 5.26, 42.1], [3.56, 3.64, 40.3], [1.56, 5.39, 40.18], [4.63, 6.2, 39.56], [-0.44, 3.76, 39.39], [2.4, 6.3, 37.71], [3.48, 3.84, 37.56], [0.4, 4.68, 36.94], [4.57, 6.44, 36.79], [4.33, 4.79, 35.07], [2.32, 6.53, 34.96], [2.33, 3.16, 34.35], [0.32, 4.93, 34.18], [3.16, 7.44, 32.51], [4.3, 4.95, 32.11], [4.23, 1.56, 31.72], [2.17, 3.32, 31.57], [4.69, 1.03, 43.03], [2.71, 11.18, 42.71], [-0.36, 11.96, 42.12], [0.66, 1.04, 42.1], [-2.61, 12.07, 40.3], [4.65, 1.17, 40.18], [1.54, 1.98, 39.56], [-0.44, 12.19, 39.39], [5.49, 2.08, 37.71], [-2.7, 12.28, 37.56], [3.48, 0.46, 36.94], [1.48, 2.22, 36.79], [1.24, 0.55, 35.12], [5.42, 2.32, 34.99], [2.34, 11.56, 34.37], [3.42, 0.68, 34.2], [0.1, 3.22, 32.59], [1.21, 0.78, 32.39], [-1.9, 10.06, 31.86], [2.35, 11.79, 31.63], [-1.49, 9.47, 43.03], [-0.38, 6.96, 42.71], [2.73, 7.75, 42.12], [0.67, 9.47, 42.1], [0.47, 7.85, 40.3], [-1.53, 9.6, 40.18], [1.54, 10.42, 39.56], [2.65, 7.97, 39.39], [-0.69, 10.51, 37.71], [0.39, 8.06, 37.56], [3.49, 8.89, 36.94], [1.48, 10.66, 36.79], [1.23, 8.99, 35.08], [-0.75, 10.75, 34.95], [-0.78, 7.37, 34.31], [3.39, 9.11, 34.21], [0.15, 11.69, 32.47], [1.19, 9.23, 32.03], [1.11, 5.83, 31.67], [-0.96, 7.57, 31.47]], "relaxed_positions_A": [[4.72, 4.4, 7.39], [1.53, 2.59, 7.37], [1.52, 6.14, 7.65], [4.94, 0.69, 7.6], [1.77, 10.11, 7.72], [-1.67, 11.74, 7.83], [3.75, 2.61, 8.07], [0.52, 11.78, 8.19], [3.57, 5.91, 8.37], [3.65, 9.95, 8.41], [0.87, 7.89, 8.51], [0.65, 1.05, 8.37], [0.52, 4.36, 8.33], [2.97, 8.02, 8.66], [-0.57, 9.37, 8.65], [-0.71, 6.54, 9.08], [2.71, 1.04, 9.13], [2.76, 4.13, 9.27], [-0.47, 2.64, 9.28], [0.65, 11.52, 10.27], [3.53, 10.11, 10.42], [0.54, 0.42, 10.42], [0.87, 7.94, 10.57], [0.67, 4.87, 10.71], [3.45, 6.26, 10.92], [-0.37, 9.85, 11.07], [2.54, 0.56, 11.13], [-0.62, 6.37, 11.16], [2.6, 4.37, 11.27], [2.77, 8.27, 11.38], [-0.29, 2.52, 11.36], [2.49, 11.69, 11.52], [1.86, 2.45, 11.6], [4.52, 4.04, 11.87], [4.38, 0.95, 11.9], [-1.35, 8.26, 12.0], [-1.13, 11.54, 12.23], [1.5, 9.93, 12.33], [-0.31, 6.17, 13.18], [2.28, 4.56, 13.28], [2.5, 7.82, 13.51], [-0.16, 2.48, 13.59], [2.75, 12.05, 13.63], [2.31, 0.96, 13.92], [4.83, 4.43, 13.99], [4.49, 0.95, 14.1], [-1.59, 7.83, 14.15], [-1.52, 11.71, 14.24], [1.75, 9.7, 14.33], [1.67, 2.87, 14.35], [1.53, 6.24, 14.46], [-2.34, 9.83, 14.55], [0.42, 11.22, 14.78], [0.3, 8.26, 14.96], [3.68, 2.97, 15.02], [3.89, 5.99, 15.13], [0.52, 4.49, 15.23], [4.71, 0.8, 16.18], [-1.75, 11.94, 16.27], [1.55, 2.31, 16.39], [1.85, 9.67, 16.45], [1.73, 6.72, 16.62], [-1.7, 8.11, 16.85], [0.61, 11.7, 16.95], [3.56, 2.41, 17.05], [0.39, 8.24, 17.08], [3.66, 6.23, 17.16], [-2.44, 10.11, 17.25], [0.74, 4.33, 17.31], [0.39, 0.86, 17.41], [2.91, 4.32, 17.49], [-0.6, 5.89, 17.77], [5.39, 2.8, 17.82], [-0.36, 10.12, 17.9], [2.94, 0.73, 18.13], [2.45, 11.76, 18.22], [0.7, 8.02, 19.08], [3.29, 6.4, 19.18], [3.52, 9.66, 19.41], [0.85, 4.32, 19.49], [0.67, 1.24, 19.54], [3.33, 2.81, 19.82], [-0.33, 6.27, 19.89], [-0.68, 2.8, 20.0], [-0.58, 9.67, 20.06], [2.58, 0.9, 20.15], [2.76, 11.54, 20.23], [2.68, 4.72, 20.26], [2.54, 8.08, 20.36], [-1.33, 11.67, 20.46], [4.51, 0.41, 20.69], [1.31, 10.11, 20.86], [4.69, 4.82, 20.92], [-1.28, 7.83, 21.03], [1.53, 6.33, 21.13], [-0.46, 2.64, 22.08], [2.35, 1.13, 22.18], [2.56, 4.15, 22.29], [2.86, 11.52, 22.35], [2.74, 8.56, 22.52], [-0.69, 9.95, 22.76], [4.71, 0.89, 22.85], [4.57, 4.25, 22.96], [1.4, 10.08, 22.98], [-1.5, 8.07, 23.06], [-1.43, 11.95, 23.15], [1.75, 6.17, 23.21], [1.4, 2.7, 23.32], [3.92, 6.16, 23.39], [0.41, 7.73, 23.67], [0.22, 4.65, 23.72], [0.65, 11.96, 23.8], [3.96, 2.57, 24.03], [0.37, 0.95, 24.13], [1.68, 9.87, 25.03], [-1.82, 8.26, 25.12], [-1.6, 11.49, 25.36], [1.84, 6.13, 25.38], [1.65, 3.03, 25.46], [4.34, 4.66, 25.73], [0.62, 8.15, 25.81], [0.33, 4.63, 25.87], [0.47, 11.48, 26.02], [3.57, 2.76, 26.0], [0.67, 0.75, 26.11], [3.66, 6.56, 26.11], [3.55, 9.92, 26.29], [2.77, 0.87, 26.46], [5.48, 2.26, 26.56], [2.39, 12.0, 26.8], [-0.47, 6.66, 26.84], [-0.27, 9.65, 27.16], [2.49, 8.12, 27.0], [0.56, 4.4, 28.01], [3.36, 3.03, 28.05], [3.55, 6.01, 28.15], [0.74, 0.87, 28.33], [3.51, 10.18, 28.44], [0.46, 11.79, 28.57], [-0.62, 2.79, 28.66], [-0.6, 6.02, 28.78], [2.51, 11.93, 28.98], [-0.5, 10.06, 29.21], [2.76, 1.08, 28.76], [2.7, 8.01, 29.08], [2.46, 4.57, 29.23], [-1.35, 7.7, 29.74], [1.32, 9.21, 30.02], [1.22, 6.43, 29.66], [4.69, 1.3, 29.74], [4.96, 4.59, 30.09], [2.26, 1.74, 30.83], [1.61, 5.26, 43.09], [2.72, 2.75, 42.76], [-0.36, 3.54, 42.18], [3.76, 5.26, 42.15], [3.57, 3.64, 40.35], [1.57, 5.39, 40.23], [4.64, 6.21, 39.61], [-0.43, 3.76, 39.44], [2.41, 6.3, 37.76], [3.49, 3.85, 37.61], [0.41, 4.68, 36.99], [4.58, 6.45, 36.84], [4.34, 4.78, 35.11], [2.36, 6.54, 34.98], [2.33, 3.15, 34.37], [0.34, 4.94, 34.2], [3.18, 7.43, 32.49], [4.33, 4.93, 32.11], [4.25, 1.55, 31.73], [2.19, 3.31, 31.6], [4.7, 1.04, 43.09], [2.72, 11.19, 42.76], [-0.35, 11.97, 42.18], [0.67, 1.05, 42.15], [-2.61, 12.08, 40.35], [4.66, 1.18, 40.23], [1.55, 1.99, 39.61], [-0.43, 12.2, 39.44], [5.5, 2.09, 37.76], [-2.69, 12.28, 37.61], [3.49, 0.47, 36.99], [1.49, 2.23, 36.84], [1.26, 0.55, 35.17], [5.46, 2.33, 35.03], [2.35, 11.56, 34.4], [3.45, 0.7, 34.24], [0.11, 3.21, 32.6], [1.25, 0.77, 32.42], [-1.88, 10.07, 31.9], [2.37, 11.78, 31.66], [-1.48, 9.48, 43.09], [-0.37, 6.97, 42.76], [2.73, 7.75, 42.18], [0.67, 9.48, 42.15], [0.48, 7.86, 40.35], [-1.52, 9.61, 40.23], [1.55, 10.43, 39.61], [2.66, 7.98, 39.44], [-0.68, 10.52, 37.76], [0.4, 8.07, 37.61], [3.5, 8.9, 36.99], [1.49, 10.67, 36.84], [1.23, 8.99, 35.11], [-0.72, 10.76, 34.99], [-0.77, 7.35, 34.32], [3.43, 9.12, 34.25], [0.17, 11.68, 32.5], [1.23, 9.23, 32.04], [1.12, 5.81, 31.68], [-0.93, 7.57, 31.47]], "largest_force_eV_per_A": 0.022}, "notes_on_the_results": {"warnings": ["The Fermi level has reached r²SCAN's own conduction band, whose carriers hold it back, so the barriers are less sure. The edges are read just behind the relaxed atoms.", "A negative barrier's size isn't reliable, since the edges were corrected after the charge had settled, and the k-mesh misses the band's extremum. It means that there is little or no barrier, and that the other is about the gap.", "The joined cell has rearranged, moving an atom of O in In₄Sn₃O₁₂ by 1.6 Å, and another search could end elsewhere.", "The crystals have begun to react or mix, and the values include that. These atoms have lost at least half of their shortest bonds to their own crystal, and are bonded to the other: 1 O of In₄Sn₃O₁₂ (from In to Si)."]}, "run_times": ["structure search with the learned potential PET-MAD and D3 (212 atoms): 1,156 s on 16 vCPUs (AMD EPYC).", "r²SCAN+rVV10 potentials and edges of a bulk crystal in our DFT code (38 atoms): 14 s on 16 vCPUs (AMD EPYC).", "HSE06 band edges of a bulk crystal in our DFT code (38 atoms): 17 s on 60 vCPUs (AMD EPYC).", "r²SCAN+rVV10 relaxation of a slab in our DFT code, 5 runs (60 to 212 atoms): 62 to 815 s each on 16 vCPUs (AMD EPYC).", "r²SCAN+rVV10 single point of a slab in our DFT code, 4 runs (152 to 212 atoms): 169 to 397 s each on 60 vCPUs (AMD EPYC, Intel Xeon).", "r²SCAN+rVV10 single point of a slab in our DFT code (60 atoms): 96 s on 16 vCPUs (Intel Xeon)."]}